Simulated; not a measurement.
{"material": "amorphous Si₆₄Ta₃₆ oxide", "family": "silicate, aluminate and oxynitride glasses", "design": {"Al": 0, "Mg": 0, "Sr": 0, "La": 0, "Y": 0, "Sc": 0, "Ta": 36, "Ti": 0, "nitrogen": 0}, "nominal_atomic_percent": {"Si": 20.13, "Ta": 11.32, "O": 68.55}, "method": "One small cell of this glass, which a learned potential quenched from the melt. r²SCAN in the DFT code relaxed the atoms without spin, in a cell whose volume the potential had set, and HSE06 was run on the result. A gap lies between a cell's highest filled and lowest empty levels at Γ, so tail and defect states count. The formation energy is from the elements' crystals and O₂ and N₂ molecules, with no correction. The quench is many orders of magnitude faster than any real melt's, and the glass has no hydrogen or pores, so a deposited film may be denser or lighter. This composition may crystallise or unmix when it is really melted.", "check_against_measurements": "None of these values has been checked against measurements.", "atoms_in_the_cell": {"O": 57, "Si": 16, "Ta": 10}, "shows_crystalline_order": false, "formation_energy_ev_per_atom": -2.923, "r2scan_gap_ev": 4.01, "hse06_gap_ev": 5.149, "relaxation": {"converged": true, "steps": 7, "energy_change_ev": -0.296, "largest_force_left_ev_per_angstrom": 0.059}, "structure_from_the_learned_potential": {"cubic_cell_side_angstrom": 10.93, "positions_angstrom": {"O": [[0.713, 9.709, 9.277], [6.306, 9.903, 4.083], [2.478, 3.894, 2.366], [0.723, 4.451, 4.194], [10.156, 8.458, 5.426], [4.448, 4.564, 4.767], [2.147, 8.224, 1.564], [9.138, 5.032, 3.678], [2.667, 5.298, 8.42], [3.222, 10.547, 8.473], [7.862, 6.484, 7.97], [2.801, 6.03, 0.28], [2.403, 2.188, 5.728], [3.206, 6.478, 6.124], [9.968, 5.697, 6.363], [3.952, 3.627, 9.799], [4.678, 7.637, 9.419], [4.935, 4.967, 1.453], [0.595, 7.347, 10.491], [2.018, 7.824, 8.281], [10.84, 2.786, 6.207], [1.027, 0.631, 7.425], [3.186, 9.132, 3.959], [1.728, 2.965, 8.182], [3.961, 1.781, 3.803], [1.441, 3.734, 10.869], [6.809, 5.808, 10.787], [5.009, 7.275, 4.513], [7.921, 6.953, 5.059], [7.147, 6.27, 2.493], [0.801, 5.952, 1.906], [7.211, 3.817, 1.569], [10.262, 7.766, 8.139], [0.995, 1.719, 1.735], [2.725, 6.165, 3.61], [7.174, 8.517, 9.56], [8.446, 10.755, 8.999], [3.891, 2.267, 0.99], [8.991, 10.031, 3.57], [0.585, 9.349, 3.328], [7.471, 1.819, 10.328], [5.897, 10.439, 8.272], [7.956, 0.718, 5.277], [9.627, 2.38, 1.081], [6.006, 2.277, 5.734], [7.889, 2.002, 7.669], [7.414, 0.93, 2.63], [5.323, 5.818, 7.918], [4.153, 3.267, 7.297], [4.453, 10.815, 6.023], [9.968, 1.99, 9.45], [1.578, 0.981, 10.069], [4.477, 8.621, 6.902], [8.372, 3.311, 5.45], [9.453, 7.572, 3.016], [2.681, 10.696, 2.126], [7.854, 9.029, 7.058]], "Si": [[0.615, 8.109, 9.04], [8.486, 1.44, 9.06], [7.66, 10.839, 3.923], [3.886, 6.102, 4.73], [1.241, 2.145, 6.851], [1.615, 5.124, 3.052], [7.575, 2.074, 6.079], [4.48, 10.174, 7.534], [3.125, 3.768, 8.413], [1.544, 6.92, 0.803], [10.055, 8.835, 3.859], [6.513, 5.294, 1.382], [1.646, 10.91, 8.787], [8.377, 6.463, 3.572], [2.085, 9.312, 2.734], [7.357, 9.687, 8.456]], "Ta": [[7.846, 2.135, 1.22], [4.77, 9.14, 4.925], [2.816, 1.641, 2.313], [6.433, 6.755, 9.196], [3.624, 6.862, 7.959], [4.245, 2.817, 5.446], [3.387, 4.232, 0.562], [10.016, 4.273, 5.236], [0.409, 2.234, 10.876], [9.0, 7.46, 6.693]]}}, "structure_relaxed_by_dft": {"cubic_cell_side_angstrom": 10.93, "positions_angstrom": {"O": [[0.698, 9.713, 9.268], [6.3, 9.886, 4.062], [2.451, 3.871, 2.349], [0.76, 4.5, 4.229], [10.131, 8.443, 5.425], [4.485, 4.54, 4.672], [2.15, 8.25, 1.537], [9.152, 5.032, 3.684], [2.641, 5.368, 8.513], [3.224, 10.522, 8.438], [7.801, 6.51, 7.945], [2.772, 5.999, 0.335], [2.45, 2.191, 5.722], [3.226, 6.368, 6.118], [9.952, 5.646, 6.375], [3.944, 3.637, 9.798], [4.685, 7.709, 9.358], [4.949, 4.927, 1.426], [0.596, 7.359, 10.494], [2.026, 7.837, 8.286], [10.893, 2.802, 6.221], [1.048, 0.643, 7.421], [3.16, 9.113, 3.953], [1.789, 2.966, 8.166], [3.998, 1.864, 3.757], [1.413, 3.712, 10.837], [6.815, 5.837, 10.817], [5.01, 7.277, 4.526], [7.946, 6.938, 5.064], [7.123, 6.266, 2.526], [0.79, 5.983, 1.932], [7.217, 3.827, 1.586], [10.272, 7.747, 8.131], [0.955, 1.741, 1.741], [2.774, 6.156, 3.564], [7.152, 8.531, 9.515], [8.449, 10.741, 8.96], [3.832, 2.232, 0.962], [8.985, 10.032, 3.583], [0.564, 9.323, 3.318], [7.499, 1.741, 10.396], [5.905, 10.45, 8.192], [7.918, 0.663, 5.342], [9.609, 2.396, 1.122], [6.015, 2.268, 5.81], [7.895, 2.018, 7.713], [7.42, 0.939, 2.672], [5.297, 5.801, 7.986], [4.129, 3.467, 7.222], [4.435, 10.783, 5.985], [9.957, 1.971, 9.502], [1.598, 0.981, 10.056], [4.491, 8.595, 6.852], [8.403, 3.249, 5.444], [9.437, 7.573, 3.007], [2.627, 10.739, 2.187], [7.865, 9.018, 7.033]], "Si": [[0.622, 8.108, 9.027], [8.494, 1.414, 9.086], [7.652, 10.835, 3.944], [3.911, 6.076, 4.717], [1.284, 2.149, 6.846], [1.619, 5.134, 3.052], [7.591, 2.053, 6.118], [4.479, 10.152, 7.5], [3.119, 3.847, 8.409], [1.524, 6.934, 0.813], [10.036, 8.823, 3.869], [6.527, 5.299, 1.385], [1.656, 10.901, 8.771], [8.384, 6.452, 3.578], [2.063, 9.319, 2.732], [7.349, 9.686, 8.415]], "Ta": [[7.853, 2.141, 1.258], [4.761, 9.143, 4.887], [2.794, 1.684, 2.328], [6.406, 6.772, 9.204], [3.635, 6.875, 7.938], [4.277, 2.831, 5.443], [3.394, 4.231, 0.56], [10.029, 4.258, 5.235], [0.425, 2.197, 10.903], [8.979, 7.44, 6.699]]}}, "run_times": ["a learned potential's quench at 7 K/ps in LAMMPS, 4 melts to a run, 4 runs (397 to 404 atoms): 2,920 to 4,654 s each on 4 vCPUs (AMD EPYC, Intel Xeon).", "a learned potential's quench of 6 small cells in LAMMPS (83 atoms): 178 s on 4 vCPUs (AMD EPYC).", "r²SCAN relaxation, 6 runs (76 to 83 atoms): 36 to 100 s each on 16 vCPUs (AMD EPYC, Intel Xeon).", "r²SCAN single point, 6 runs (76 to 83 atoms): 5 to 16 s each on 16 vCPUs (AMD EPYC, Intel Xeon).", "HSE06 single point, 6 runs (76 to 83 atoms): 12 to 35 s each on 16 vCPUs (AMD EPYC, Intel Xeon)."]}